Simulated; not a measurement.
{"reaction": "Mo(NH2)F5 + NH3 → Mo(NH2)2F4 + HF", "what": "Protolysis in the gas: the NH2 of NH3 takes the place of F on Mo, and that leaves with its H.", "about": "One reaction of two uncharged molecules in the gas. The first is a precursor for atomic layer or chemical vapour deposition, a fragment of one or the product of its earlier exchanges, and the other a co-reactant, etchant, by-product or radical that it may meet. Such reactions run where doses overlap, and are only analogues of those on a surface. The reaction was listed by rule, so the same pair may react faster in another way, and its molecules may never have been made. Each is taken as a monomer, though some, such as BH3 and many of Al's, dimerise. Formulas show which atoms are joined, and no multiple bonds.", "method": {"program": "PySCF 2.15.1, in Gaussian basis sets with density fitting. Elements beyond Kr have scalar-relativistic core potentials, and lighter ones no relativity.", "search": "The learned potential OrbMol-v2 searched each molecule's shapes, conformers and spins. It sought the path from random guesses with the bonds half made, and by drawing the free molecules together, and followed each saddle down on both sides. Isomers of one complex are taken to interconvert freely.", "structures": "The lowest few forms of each molecule and the lowest path's saddles were relaxed in ωB97X-D3(BJ), in def2-TZVP with def2-SVP on C and H. So were that path's intermediates, and the reactants' complex and the deepest one where the potential binds them by over 34 kJ/mol, in one whole spin. That functional also gave the harmonic vibrations (by finite differences), the dipoles, the Mayer bond orders and the Hirshfeld charges, whose free atoms are spherical, spin-restricted Hartree–Fock ones.", "energies": "Single points on those structures in def2-TZVPD, with no counterpoise correction. ωB97M-V is the main method, and each molecule has the spin that is lowest in it. Open shells are unrestricted, and so is a singlet saddle, pair's complex or molecule with a partly filled d shell, where ωB97X-D3(BJ) finds that lower. Those states were tested for stability only in that functional, from which the others start. The d⁰ molecules of Cr, Ru and Os were tested too, unless a doubt says otherwise, but are taken as open shells only where all four functionals prefer that by 8 kJ/mol or more, since exact exchange favours it. Other singlet molecules are restricted and untested. r²SCAN has no exact exchange, and usually puts barriers too low. Spin–orbit coupling is left out, but for the levels of free O, OH and halogen atoms, which are from separate first-order PBE0 runs in our DFT code.", "CCSD(T)": "On restricted Hartree–Fock orbitals with a frozen core, in def2-TZVPP, plus MP2's change on going to def2-QZVPP. It isn't extrapolated to a complete basis. Transition metals' outer s and p shells, and the d shells of Ga to Br and In to I, are correlated in these valence bases with no counterpoise correction, which overbinds their saddles and complexes (by up to 26 kJ/mol, or 39%, in a few tests in MP2).", "thermal_terms": "Ideal gases at 1 bar, of rigid rotors with unscaled harmonic vibrations, each in one conformer. The entropy of modes under about 100 cm⁻¹ is damped by Grimme's formula. All the methods share these terms.", "rates": "Transition-state theory from the free reactants over each saddle, with Eckart's tunnelling. That is in series with their meeting, as hard spheres 5 Å across, and with the products' parting, by detailed balance with such a meeting (or for a single product, with its falling apart at kT/h). They're forward rates, in the limit of high pressure, with any complex in a steady state. An error of 10 kJ/mol changes one eightfold at 300 °C. The shared entropies' error can be tenfold too, and isn't in the spread."}, "known_errors": ["Against measurements on small molecules, ωB97M-V missed three of our five marks. Its reaction enthalpies are off by 7 kJ/mol on average (8%) in 27 cases with no transition metal, which passed, and by 20 (24%) in 14 with one, which missed. Its 16 rates of abstraction are off threefold on average, which passed. Its 12 other rates are off twentyfold, and their changes between like cases by 106%, which missed. The worst are its only two of transition metals: Ti(NMe2)4 with NH3 is ten million times too slow, for no known reason, and Fe(CO)4 with H2, which changes spin, 20,000 times too fast. Its 20 activation energies are off by 7 kJ/mol (42%), which missed. In that order CCSD(T), which lacks that Ti case, is off by 6%, 16%, elevenfold, eightfold and 21%. Four more cases have no calculated rate. Nearly all the rates are of silanes and germanes, and none is of Mo, W, Ru, Rh or Ir, nor of an exchange between centres, a silylation, an addition to an oxo or a transfer of O.", "In 47 random cases with a rate, most of them small, a separate search from other random starts gave one over ten times higher in 1 (2%), by 300,000 times, and over ten times lower in 2.", "DFT refines only the potential's lowest saddle for a stage, unless that fails. "], "molecules": {"Mo(NH2)F5": {"spin": "singlet", "reacting_bonds": ["Mo–F 1.83 Å, order 0.95"], "charges_e": ["Mo +1.07"], "dipole_D": 4.16, "symmetry_number": 1}, "NH3": {"spin": "singlet", "reacting_bonds": ["H–N 1.01 Å, order 1.00"], "dipole_D": 1.7, "symmetry_number": 3}, "Mo(NH2)2F4": {"spin": "singlet", "reacting_bonds": ["Mo–N 1.92 Å, order 1.33"], "charges_e": ["Mo +1.01"], "dipole_D": 5.94, "symmetry_number": 1}, "HF": {"spin": "singlet", "reacting_bonds": ["H–F 0.93 Å, order 0.97"], "dipole_D": 1.9, "symmetry_number": 1}}, "reaction_enthalpy_at_298_K_kJ_mol": {"ωB97M-V": 25.7, "PW6B95-D3(BJ)": 21.8, "PBE0-D3(BJ)": 21.4, "r²SCAN-D4": 36.1, "CCSD(T)": 8.4, "range": "27.7 kJ/mol, 122% of their mean size", "signs": "agree"}, "of_which_zero_point_kJ_mol": -1.4, "reaction_entropy_at_298_K_J_mol_K": -13.1, "ωB97M-V_reaction_free_energy_at_1_bar_kJ_mol": {"100 °C": 30.6, "200 °C": 31.6, "300 °C": 32.5, "400 °C": 33.2}, "paths": [{"whole_spin": "singlet", "tries": 240, "path": "The lowest found. A lower one may exist.", "stages": [{"saddle_between": "the reactants' complex and the products' complex, by descents in DFT", "enthalpy_over_the_free_reactants_at_298_K_kJ_mol": {"ωB97M-V": 35.9, "PW6B95-D3(BJ)": 36.8, "PBE0-D3(BJ)": 34.0, "r²SCAN-D4": 35.4, "CCSD(T)": 30.4, "range": "6.4 kJ/mol, 19% of their mean size", "signs": "agree"}, "of_which_zero_point_kJ_mol": 6.2, "entropy_at_298_K_J_mol_K": -166.6, "parting": ["Mo–F 2.59 Å, order 0.27", "H–N 1.51 Å, order 0.20"], "forming": ["Mo–N 2.06 Å, order 0.94", "H–F 1.00 Å, order 0.75"], "charge_on_the_first_reactants_atoms_e": -0.08, "structure_Å": "Mo 0.00 0.00 0.00; F -0.09 -1.41 1.29; F 1.71 1.84 -0.65; F -0.66 1.02 -1.39; F 1.07 -0.91 -1.18; F -0.45 1.33 1.18; N -1.66 -0.86 -0.25; H -1.96 -1.65 0.30; H -2.29 -0.54 -0.97; N 1.79 0.12 1.03; H 2.32 -0.73 0.93; H 2.07 1.28 0.11; H 1.63 0.29 2.02"}], "lowest_complexes_found": [{"what": "the reactants' complex", "enthalpy_over_the_free_reactants_at_298_K_kJ_mol": {"ωB97M-V": -68.2, "PW6B95-D3(BJ)": -68.1, "PBE0-D3(BJ)": -64.2, "r²SCAN-D4": -66.4, "range": "4.0 kJ/mol, 6% of their mean size", "signs": "agree"}, "entropy_at_298_K_J_mol_K": -157.0, "parting": ["Mo–F 1.92 Å, order 0.82", "H–N 1.01 Å, order 0.96"], "forming": ["Mo–N 2.27 Å, order 0.56", "H–F 2.19 Å, order 0.00"], "charge_on_the_first_reactants_atoms_e": -0.26}]}], "rates": {"°C": [100, 200, 300, 400], "log10_rate_constant_cm3_per_molecule_and_s": {"ωB97M-V": [-20.1, -18.9, -18.0, -17.4], "PW6B95-D3(BJ)": [-20.2, -19.0, -18.1, -17.5], "PBE0-D3(BJ)": [-19.9, -18.7, -17.8, -17.2], "r²SCAN-D4": [-20.1, -18.8, -18.0, -17.4], "CCSD(T)": [-19.3, -18.3, -17.5, -17.0], "range": [0.9, 0.7, 0.6, 0.5]}, "ωB97M-V_log10_chance_per_collision": [-10.9, -9.7, -8.9, -8.3], "ωB97M-V_limited_at_300_°C_by": "a saddle", "ωB97M-V_tunnelling_factor_at_the_highest_saddle": [1.0, 1.0, 1.0, 1.0]}, "run_times": ["search over shapes, conformers and spins, with the learned potential OrbMol-v2, 4 runs (2 to 11 atoms): 12 to 47 s each on 4 vCPUs (AMD EPYC).", "ωB97X-D3(BJ) relaxations and vibrations, and single points in four functionals, in PySCF, 2 runs (9 to 11 atoms): 446 to 773 s each on 8 vCPUs (Intel Xeon).", "ωB97X-D3(BJ) relaxations and vibrations, and single points in four functionals, in PySCF, 2 runs (2 to 4 atoms): 10 to 16 s each on 4 vCPUs (AMD EPYC).", "search for a reaction's path, with the learned potential OrbMol-v2, 2 runs (13 atoms): 314 to 828 s each on 16 vCPUs (AMD EPYC).", "ωB97X-D3(BJ) saddle search and vibrations, and single points in four functionals, in PySCF (13 atoms): 1,597 s on 8 vCPUs (AMD EPYC).", "ωB97X-D3(BJ) relaxation of a complex, its vibrations, and single points in four functionals, in PySCF (13 atoms): 872 s on 8 vCPUs (AMD EPYC).", "CCSD(T) in a triple-zeta basis, and MP2 in that and a quadruple-zeta one, in PySCF (13 atoms): 3,537 s on 32 vCPUs (AMD EPYC).", "CCSD(T) in a triple-zeta basis, and MP2 in that and a quadruple-zeta one, in PySCF, 2 runs (9 to 11 atoms): 1,041 to 1,317 s each on 16 vCPUs (AMD EPYC, Intel Xeon).", "CCSD(T) in a triple-zeta basis, and MP2 in that and a quadruple-zeta one, in PySCF, 2 runs (2 to 4 atoms): 4 to 8 s each on 4 vCPUs (AMD EPYC)."]}